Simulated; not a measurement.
{"formula": "Ca3AgGa3Si2", "space_group": "P-62m", "property": "orbital make-up of the electronic states", "method": {"name": "r²SCAN, with Löwdin's projections of the states", "program": "our DFT code", "known_error": "In our tests on 61 crystals, our DFT code and VASP agreed within 0.05 eV on a centre and 1 point on a share nine times in ten, but another choice of orbitals often changes a share by 10 to 60% of itself, and typically moves a centre by 0.1 eV, or by 0.3 for an early metal's d and 0.7 for a metal's p."}, "notes": ["Our DFT code projects the states on free atoms' orbitals, made orthogonal by Löwdin's method, and our own script averages over energy, so counts and shares are approximate.", "A shell's centre is the mean energy of the middle 80% of its filled states, over all its element's atoms, and its marks are the means around their 10% and 90% points. Its count includes its share of the bonds, so a formally empty shell has one too.", "Energies are from the Fermi level, and states are counted down to −12 eV, or −17 for Ga 4s, Ga 4p and Si 3p. A shell may have gaps between its marks, so its centre is a mean and needn't be a level. Weight in a distant band can pull a mark far out, and the centre too.", "Densities of states are of both spins, and are converged to about 5%, except beside narrow peaks and in dips. Those at the Fermi level are averaged over about 0.1 eV, so beside a steep edge they take in its tail.", "The rest of the states lies in shells that aren't named, such as most elements' outer s, or in no orbital, as between the atoms. Most metals' empty p shells aren't projected on, so their neighbours' counts and shares take in part of that weight.", "The empty d shell of Ca is projected on for the shares, and not for the counts.", "The d shell of Ca is wide enough to take in part of the neighbours' states, so its weight at the Fermi level can be too high."], "values": {"filled_shells": {"Ag 4d": {"electrons_per_atom": 9.7, "centre_eV": -5.42, "lower_mark_eV": -6.1, "upper_mark_eV": -4.7}, "Ga 4s": {"electrons_per_atom": 1.3, "centre_eV": -6.36, "lower_mark_eV": -9.3, "upper_mark_eV": -1.7}, "Ga 4p": {"electrons_per_atom": 2.5, "centre_eV": -3.03, "lower_mark_eV": -7.6, "upper_mark_eV": -0.7}, "Si 3p": {"electrons_per_atom": 3.5, "centre_eV": -2.42, "lower_mark_eV": -5.9, "upper_mark_eV": -0.9}}, "states_at_the_fermi_level_per_eV_per_atom": 0.18, "mean_states_per_eV_per_atom_in_ranges_from_the_fermi_level": {"−1.5 to 0 eV": 0.41, "−0.3 to 0 eV": 0.21, "0 to 0.3 eV": 0.18, "0 to 1.5 eV": 0.33}, "shares_at_the_fermi_level_percent": {"Ga 4p": 29, "Ca 3d": 24, "Si 3p": 20, "Ga 4s": 14, "Ag 4d": 3, "the rest": 10}, "states_at_the_fermi_level_per_eV_per_atom_of_its_element": {"Ca 3d": 0.13, "Ag 4d": 0.049, "Ga 4s": 0.075, "Ga 4p": 0.15, "Si 3p": 0.15}}, "structure": {"cell": {"a": 6.948, "c": 4.41}, "sites": [["Ca", "3f", 0.4252, 0, 0], ["Ag", "1a", 0, 0, 0], ["Ga", "3g", 0.7509, 0, 0.5], ["Si", "2d", "1/3", "2/3", 0.5]], "relaxed_in": "r²SCAN", "starting_structure": "a guess, made by putting other elements into a known structure and scaling its cell"}, "ground_state": {"method": "r²SCAN", "program": "our DFT code", "energy_above_hull_meV_per_atom": 78, "magnetic_order": "none"}, "notes_on_the_results": {"notes": ["Within 1.5 eV of the Fermi level the density of states, per eV and atom and averaged over about 0.1 eV, is highest (0.57) at −0.80 eV. Within 1.5 eV of the Fermi level it is lowest (0.17) at +0.10 eV."]}, "run_times": {"this_property": ["Our DFT code, r²SCAN single point with density of states, 2 runs (9 atoms, 288 k-points, 1,815-point k-mesh for the density of states): 12 to 19 s each on 16 vCPUs (AMD EPYC).", "Of these, the runs added for the analysis of the shells (methods run: r²SCAN) used 3.2 vCPU-minutes.", "Of these, the runs added for the analysis of the Fermi level (methods run: r²SCAN) used 5.1 vCPU-minutes.", "A calculation may also rest on runs that weren't added for it."]}}